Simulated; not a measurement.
{"formula": "Al2TeO6", "space_group": "P4_2/mnm", "property": "dielectric response", "method": {"name": "r²SCAN perturbation theory, at 0 K", "program": "dft", "known_error": "In our tests against measurements, in r²SCAN, electronic permittivities of main-group and closed-shell compounds were typically 4% too high (65 crystals), and static ones under 20 were 4% off (85, mostly measured at room temperature)."}, "notes": ["The indices and the reflectance, at normal incidence, hold well below the gap and above the vibrations, and the polarisability is by Clausius and Mossotti's relation. A single permittivity is a mean over directions, and the single index and the reflectance follow from the mean electronic permittivity. The principal indices are listed lowest first, and the birefringence is their spread.", "Tensors have x along a and y in the plane of a and b, and a Born tensor is that of the atom at its site's listed position, with a row for each direction of the field. An element's sites are numbered in the structure's order.", "The listed frequencies are harmonic, at Γ and transverse, with each degenerate set given once. Stability away from Γ wasn't calculated.", "The values leave out spin–orbit coupling.", "The remaining notes are on the crystal's structure and ground state.", "The gap in r²SCAN is typically 20 to 30% too narrow, by our tests."], "values": {"static_permittivity": 9.71, "electronic_permittivity": 3.54, "ionic_permittivity": 6.16, "refractive_index": 1.88, "principal_refractive_indices": [1.859, 1.859, 1.929], "birefringence": 0.071, "reflectance_below_the_gap": 0.094, "electronic_polarisability_Å3_per_formula_unit": 9.48, "static_permittivity_tensor": [[10.2, 0, 0], [0, 10.2, 0], [0, 0, 8.72]], "electronic_permittivity_tensor": [[3.45, 0, 0], [0, 3.45, 0], [0, 0, 3.72]], "born_charges_e": [{"site": "Al", "mean": 3.22, "tensor": [[3.13, 0.3, 0], [0.3, 3.13, 0], [0, 0, 3.38]]}, {"site": "Te", "mean": 5.12, "tensor": [[5.05, 0.44, 0], [0.44, 5.05, 0], [0, 0, 5.28]]}, {"site": "O1", "mean": -2.02, "tensor": [[-2.12, -0.75, 0], [-0.75, -2.12, 0], [0, 0, -1.83]]}, {"site": "O2", "mean": -1.88, "tensor": [[-1.77, -0.45, -0.13], [-0.45, -1.77, -0.13], [-0.08, -0.08, -2.1]]}], "infrared_active_frequencies_cm-1": [154, 316, 350, 381, 438, 454, 541, 571, 621, 649, 690, 785], "permittivity_that_each_adds": [0.0, 0.34, 1.2, 1.7, 0.02, 0.35, 1.63, 0.08, 0.0, 0.18, 0.65, 0.01], "other_optical_frequencies_cm-1": [171, 229, 257, 266, 304, 351, 358, 386, 410, 435, 441, 476, 492, 508, 560, 617, 623, 674, 684, 722, 722, 780, 799, 807, 829], "highest_polar_longitudinal_frequency_cm-1": 861}, "structure": {"cell": {"a": 4.455, "c": 8.724}, "sites": [["Al", "4e", 0, 0, 0.335], ["Te", "2a", 0, 0, 0], ["O", "4f", 0.3066, 0.3066, 0], ["O", "8j", 0.3038, 0.3038, 0.332]], "relaxed_in": "r²SCAN", "starting_structure": "a guess, made by putting other elements into another crystal's structure, and relaxing or resizing it with learned potentials"}, "ground_state": {"method": "r²SCAN", "program": "dft", "energy_above_hull_meV_per_atom": 0, "magnetic_order": "none"}, "notes_on_the_results": {"notes": ["Of the 6.16 that the ions add to the mean permittivity, 1.70 comes from the vibration at 381 cm⁻¹ (kinetic energy 65% Al and 28% O), 1.63 from that at 541 cm⁻¹ (54% O and 41% Al) and 1.20 from that at 350 cm⁻¹ (80% O and 16% Te). The lowest vibration that adds 0.1 or more is at 316 cm⁻¹ (65% O and 26% Te), and adds 0.34. The polar vibrations' mean frequency, weighted by what each adds and taken over inverse squares, is 424 cm⁻¹.", "The lowest optical vibration's kinetic energy is 76% Te, 13% O and 11% Al, and the highest one's 99% O.", "The structure's symmetry forbids piezoelectricity."]}, "run_times": {"this_property": ["r²SCAN DFPT Γ-point phonons, permittivity and Born charges with their ground state (18 atoms, 75 k-points, further k-points of its own for the field's response): 21 s on 16 vCPUs (AMD EPYC)."]}}